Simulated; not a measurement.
{"series": "Paramagnetic pairs with Ga on a site of As in zinc-blende GaAs, at the charge +1", "what_changes": "its partner (a small v is a vacancy)", "about": "These values are gathered from the members' own records, and the series may have further members that aren't given here. A pair of members is compared in the methods that have both. The methods disagree on it if two put it in opposite orders, each by more than any stated margin, and it's otherwise too close to tell if one is within that margin. Signs are counted likewise. A percentage is null where the mean size is within the margin. Agreement between methods doesn't show that they're right.", "quantities": [{"quantity": "the principal hyperfine coupling of ⁷⁵As, for the shell and along the axis where it's largest in HSE06, in MHz", "methods_and_checks": ["These are calculated by DFT in VASP, in HSE06, a dielectric-dependent PBE0, r²SCAN and PBEsol, all at HSE06's static structure, with no spin–orbit coupling. Even in the hybrids, a small isotropic part can be off by tens of per cent or more for that reason, as each record's tests on radicals show. Each cell has one k-point. For the same spin density a coupling goes as 1/S. Against measured couplings, HSE06's median error in size was 7% for nuclei other than transition-metal guests' own, which passed our check, and 39% for those, which missed it: d³ and d⁵ ions were too small, and the d⁷ and d⁸ ions of Co, Ni and Cu too large."], "members": [{"member": "As_Ga, S = 1/2", "note": "its one k-point may be rough; its spin is spread widely. In PBEsol this coupling differs between the one k-point and a mesh by 17% of the larger.", "HSE06": 99.9, "DD-PBE0": 86.6, "r²SCAN": 105.0, "PBEsol": 80.8}, {"member": "B_Ga, S = 1/2", "note": "its spin is spread widely", "HSE06": 94.2, "DD-PBE0": 85.0, "r²SCAN": 101.0, "PBEsol": 82.2}, {"member": "Ga_As, S = 1/2", "note": "another state is close; its own record has a further note. Another structure, with the spin shared otherwise, is lower in HSE06 at this one k-point, though perhaps not on a mesh.", "HSE06": 93.0, "DD-PBE0": 87.0, "r²SCAN": 99.2, "PBEsol": 86.1}, {"member": "N_As, S = 1/2", "HSE06": 86.8, "DD-PBE0": 80.5, "r²SCAN": 94.7}, {"member": "S_As, S = 1", "note": "another state is close", "HSE06": 46.1, "DD-PBE0": 41.5, "r²SCAN": 50.7, "PBEsol": 40.4}, {"member": "Se_As, S = 1", "note": "another state is close", "HSE06": 44.7, "DD-PBE0": 40.4, "r²SCAN": 49.4, "PBEsol": 39.4}, {"member": "Si_As, S = 1", "note": "another state is close", "HSE06": 30.3, "DD-PBE0": 28.7, "r²SCAN": 35.5, "PBEsol": 28.9}, {"member": "Zn_Ga, S = 1", "note": "another state is close", "HSE06": 28.7, "DD-PBE0": 27.0, "r²SCAN": 31.9, "PBEsol": 26.9}]}, {"quantity": "the principal hyperfine coupling of ⁶⁹Ga, for the shell and along the axis where it's largest in HSE06, in MHz", "methods_and_checks": ["These are calculated by DFT in VASP, in HSE06, a dielectric-dependent PBE0, r²SCAN and PBEsol, all at HSE06's static structure, with no spin–orbit coupling. Even in the hybrids, a small isotropic part can be off by tens of per cent or more for that reason, as each record's tests on radicals show. Each cell has one k-point. For the same spin density a coupling goes as 1/S. Against measured couplings, HSE06's median error in size was 7% for nuclei other than transition-metal guests' own, which passed our check, and 39% for those, which missed it: d³ and d⁵ ions were too small, and the d⁷ and d⁸ ions of Co, Ni and Cu too large."], "members": [{"member": "As_Ga, S = 1/2", "note": "its one k-point may be rough; its spin is spread widely. In PBEsol this coupling differs between the one k-point and a mesh by 13% of the larger.", "HSE06": 287.0, "DD-PBE0": 240.0, "r²SCAN": 242.0, "PBEsol": 213.0}, {"member": "B_Ga, S = 1/2", "note": "its spin is spread widely", "HSE06": 352.0, "DD-PBE0": 316.0, "r²SCAN": 316.0, "PBEsol": 291.0}, {"member": "Ga_As, S = 1/2", "note": "another state is close; its own record has a further note. Another structure, with the spin shared otherwise, is lower in HSE06 at this one k-point, though perhaps not on a mesh.", "HSE06": -274.0, "DD-PBE0": -196.0, "PBEsol": -117.0}, {"member": "N_As, S = 1/2", "HSE06": 348.0, "DD-PBE0": 321.0, "PBEsol": 307.0}, {"member": "S_As, S = 1", "note": "another state is close", "HSE06": 195.0, "DD-PBE0": 176.0, "r²SCAN": 175.0, "PBEsol": 167.0}, {"member": "Se_As, S = 1", "note": "another state is close", "HSE06": 190.0, "DD-PBE0": 171.0, "r²SCAN": 171.0, "PBEsol": 162.0}, {"member": "Si_As, S = 1", "note": "another state is close", "HSE06": -232.0, "DD-PBE0": -169.0, "PBEsol": -100.0}, {"member": "Zn_Ga, S = 1", "note": "another state is close", "HSE06": -254.0, "DD-PBE0": -184.0, "PBEsol": -110.0}]}]}